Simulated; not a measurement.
{"formula": "KTlW2O8", "space_group": "C2/c", "property": "orbital make-up of the electronic states", "method": {"name": "r²SCAN, with Löwdin's projections of the states", "program": "our DFT code", "known_error": "In our tests on 61 crystals, our DFT code and VASP agreed within 0.05 eV on a centre and 1 point on a share nine times in ten, but another choice of orbitals often changes a share by 10 to 60% of itself, and typically moves a centre by 0.1 eV, or by 0.3 for an early metal's d and 0.7 for a metal's p."}, "notes": ["Our DFT code projects the states on free atoms' orbitals, made orthogonal by Löwdin's method, and our own script averages over energy, so counts and shares are approximate.", "A shell's centre is the mean energy of the middle 80% of its filled states, over all its element's atoms, and its marks are the means around their 10% and 90% points. Its count includes its share of the bonds, so a formally empty shell has one too.", "What a shell has below the lowest energy that is counted, as in the 2s bands of N, O and F, is left out, so its count can be short.", "Energies are from the valence-band top, and states are counted down to −12 eV, or −17 for K 3p and Tl 6s. A shell may have gaps between its marks, so its centre is a mean and needn't be a level. Weight in a distant band can pull a mark far out, and the centre too.", "The shares of the highest filled and the lowest empty state are means over any states that are degenerate with them. Those within 0.3 eV can differ, since a flatter band nearby can outweigh that state.", "The rest of the states lies in shells that aren't named, such as most elements' outer s, or in no orbital, as between the atoms. Most metals' empty p shells aren't projected on, so their neighbours' counts and shares take in part of that weight.", "These states are calculated without spin–orbit coupling, which would split Tl 6p and W 5d.", "The remaining notes are on the crystal's structure and ground state.", "The gap in r²SCAN is typically 20 to 30% too narrow, by our tests."], "structure": {"cell": {"a": 10.969, "b": 10.332, "c": 7.471, "beta": 131.31}, "sites": [["K", "4e", 0, 0.2082, 0.25], ["Tl", "4e", 0, 0.7718, 0.25], ["W", "8f", 0.1994, 0.4988, 0.2299], ["O", "8f", 0.0133, 0.3904, 0.9614], ["O", "8f", 0.1375, 0.099, 0.6923], ["O", "8f", 0.1901, 0.4334, 0.444], ["O", "8f", 0.2038, 0.1504, 0.1245]], "relaxed_in": "r²SCAN", "starting_structure": "a guess, made by putting other elements into another crystal's structure, and relaxing or resizing it with learned potentials"}, "values": {"filled_shells": {"K 3p": {"electrons_per_atom": 6.0, "centre_eV": -11.0, "lower_mark_eV": -11.0, "upper_mark_eV": -11.0}, "Tl 6s": {"electrons_per_atom": 0.7, "centre_eV": -5.58, "lower_mark_eV": -6.4, "upper_mark_eV": -2.3}, "Tl 6p": {"electrons_per_atom": 0.7, "centre_eV": -3.59, "lower_mark_eV": -5.2, "upper_mark_eV": -1.3}, "W 5d": {"electrons_per_atom": 3.1, "centre_eV": -3.89, "lower_mark_eV": -5.5, "upper_mark_eV": -2.1}, "O 2p": {"electrons_per_atom": 4.9, "centre_eV": -2.22, "lower_mark_eV": -5.0, "upper_mark_eV": -0.5}}, "shares_within_0.3_eV_of_the_valence_band_top_percent": {"O 2p": 96, "W 5d": 1, "the rest": 3}, "shares_within_0.3_eV_of_the_conduction_band_bottom_percent": {"Tl 6s": 42, "W 5d": 23, "O 2p": 22, "Tl 6p": 1, "the rest": 12}, "shares_of_the_highest_filled_state_percent": {"O 2p": 96, "the rest": 4}, "shares_of_the_lowest_empty_state_percent": {"Tl 6s": 42, "W 5d": 27, "O 2p": 18, "Tl 6p": 1, "the rest": 12}}, "ground_state": {"method": "r²SCAN", "program": "our DFT code", "energy_above_hull_meV_per_atom": 0, "magnetic_order": "none"}, "notes_on_the_results": {"notes": ["The highest energy at which K 3p holds most of the states is −10.95 eV, and the next band begins 1.05 eV above that."]}, "run_times": {"this_property": ["Our DFT code, r²SCAN single point with density of states (24 atoms, 80 k-points, 810-point k-mesh for the density of states): 59 s on 16 vCPUs (Intel Xeon)."]}}